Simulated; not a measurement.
{"series": "Pairs of Zn on a site of Ga with a defect on a site of N in wurtzite GaN, at the charge 0", "what_changes": "the partner", "about": "These values are gathered from the members' own records, and the series may have further members that aren't given here. A pair of members is compared in the methods that have both. The methods disagree on it if two put it in opposite orders, each by more than any stated margin, and it's otherwise too close to tell if one is within that margin. Signs are counted likewise. A percentage is null where the mean size is within the margin. Agreement between methods doesn't show that they're right.", "quantities": [{"quantity": "the relaxation volume, in Å³", "methods_and_checks": ["Plane-wave PAW DFT, from supercells' stresses, with each method on its own lattice. Against measurements, and as a share of their mean size, HSE06 missed the volumes of 12 dopants in Si, Ge, GaAs and diamond by 20% on average, the pressure shifts of 16 levels in Si, Ge, GaAs and InP by 19%, and the traceless dipoles of 6 defects in Si and diamond by 26%, with every clear sign right. Most of those levels' shifts are largely the band's own. No other host was checked, and so no oxide or nitride."], "members": [{"member": "As on a site of N", "HSE06": 17.2, "DD-r²SCAN": 16.9, "r²SCAN": 17.0}, {"member": "O on a site of N", "HSE06": 1.7, "DD-r²SCAN": 1.5, "r²SCAN": 1.5}, {"member": "S on a site of N", "HSE06": 13.3, "DD-r²SCAN": 13.1, "r²SCAN": 13.1}, {"member": "a vacancy of N", "HSE06": -1.1, "DD-r²SCAN": -1.3, "r²SCAN": -1.6}], "agreement": {"margin": 0.7, "all methods": {"on_each_member's_sign": {"agree": 4, "disagree": 0}, "on_each_pair's_order": {"agree": 6, "disagree": 0}}, "DD-r²SCAN against HSE06": {"on_each_member's_sign": {"agree": 4, "disagree": 0}, "on_each_pair's_order": {"agree": 6, "disagree": 0}, "mean_difference": -0.225, "mean_absolute_difference_as_percent_of_the_mean_size": 2.7, "mean_absolute_difference_in_changes_between_members_as_percent_of_their_mean_size": 0.5}, "r²SCAN against HSE06": {"on_each_member's_sign": {"agree": 4, "disagree": 0}, "on_each_pair's_order": {"agree": 6, "disagree": 0}, "mean_difference": -0.275, "mean_absolute_difference_as_percent_of_the_mean_size": 3.3, "mean_absolute_difference_in_changes_between_members_as_percent_of_their_mean_size": 1.4}}}]}